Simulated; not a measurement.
{"formula": "La4Ir3", "space_group": "R-3m", "property": "orbital make-up of the electronic states", "method": {"name": "r²SCAN, with Löwdin's projections of the states", "program": "our DFT code", "known_error": "In our tests on 61 crystals, our DFT code and VASP agreed within 0.05 eV on a centre and 1 point on a share nine times in ten, but another choice of orbitals often changes a share by 10 to 60% of itself, and typically moves a centre by 0.1 eV, or by 0.3 for an early metal's d and 0.7 for a metal's p."}, "notes": ["Our DFT code projects the states on free atoms' orbitals, made orthogonal by Löwdin's method, and our own script averages over energy, so counts and shares are approximate.", "A shell's centre is the mean energy of the middle 80% of its filled states, over all its element's atoms, and its marks are the means around their 10% and 90% points. Its count includes its share of the bonds, so a formally empty shell has one too.", "Energies are from the Fermi level, and states are counted down to −12 eV, or −17 for La 5d. A shell may have gaps between its marks, so its centre is a mean and needn't be a level. Weight in a distant band can pull a mark far out, and the centre too.", "Densities of states are of both spins, and are converged to about 5%, except beside narrow peaks and in dips. Those at the Fermi level are averaged over about 0.1 eV, so beside a steep edge they take in its tail.", "The rest of the states lies in shells that aren't named, such as most elements' outer s, or in no orbital, as between the atoms. Most metals' empty p shells aren't projected on, so their neighbours' counts and shares take in part of that weight.", "The d shell of La is wide enough to take in part of the neighbours' states, so its weight in the filled states and at the Fermi level can be too high.", "The f shell of La is empty in the free atom, so its count is mixed in from other states, and its weight in the filled states and at the Fermi level depends much on the projection.", "These states are calculated without spin–orbit coupling, which would split Ir 5d."], "structure": {"cell": {"a": 5.018, "c": 24.966}, "sites": [["La", "6c", 0, 0, 0.1251], ["La", "6c", 0, 0, 0.3748], ["Ir", "3a", 0, 0, 0], ["Ir", "6c", 0, 0, 0.2464]], "relaxed_in": "r²SCAN", "starting_structure": "a guess, made by putting other elements into a known structure and scaling its cell"}, "values": {"filled_shells": {"La 5d": {"electrons_per_atom": 2.1, "centre_eV": -2.65, "lower_mark_eV": -4.2, "upper_mark_eV": -0.6}, "La 4f": {"electrons_per_atom": 0.2, "centre_eV": -2.19, "lower_mark_eV": -3.4, "upper_mark_eV": -0.7}, "Ir 5d": {"electrons_per_atom": 8.0, "centre_eV": -2.49, "lower_mark_eV": -3.4, "upper_mark_eV": -1.6}}, "states_at_the_fermi_level_per_eV_per_atom": 0.4, "mean_states_per_eV_per_atom_in_ranges_from_the_fermi_level": {"−1.5 to 0 eV": 0.48, "−0.3 to 0 eV": 0.4, "0 to 0.3 eV": 0.63, "0 to 1.5 eV": 1.01}, "shares_at_the_fermi_level_percent": {"La 5d": 52, "Ir 5d": 19, "La 4f": 7, "the rest": 22}, "states_at_the_fermi_level_per_eV_per_atom_of_its_element": {"La 5d": 0.36, "La 4f": 0.048, "Ir 5d": 0.17}}, "ground_state": {"method": "r²SCAN", "program": "our DFT code", "energy_above_hull_meV_per_atom": 58, "magnetic_order": "none"}, "notes_on_the_results": {"notes": ["Within 1.5 eV of the Fermi level the density of states, per eV and atom and averaged over about 0.1 eV, is highest (1.47) at −1.45 eV. Within 1.5 eV of the Fermi level it is lowest (0.17) at −1.10 eV.", "The remaining notes are on the crystal's structure and ground state.", "The crystal lies 58 meV per atom above another structure of this formula, one built by analogy with a form of La₄Rh₃, in space group I-43d."]}, "run_times": {"this_property": ["Our DFT code, r²SCAN single point with density of states (7 atoms, 8×8×8 k-mesh, 15×15×15 k-mesh for the density of states): 22 s on 16 vCPUs (AMD EPYC)."]}}